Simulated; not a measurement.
{"series": "The slip by 1/2[1 -1 0] on (1 1 1) in L1₀ TiAl, by normal strain", "what_changes": "the normal strain", "about": "These values are gathered from the members' own records, and the series may have further members that aren't given here. A pair of members is compared in the methods that have both. The methods disagree on it if two put it in opposite orders, each by more than any stated margin, and it's otherwise too close to tell if one is within that margin. Signs are counted likewise. A percentage is null where the mean size is within the margin. Agreement between methods doesn't show that they're right.", "quantities": [{"quantity": "the highest energy on the straight path, in mJ/m²", "methods_and_checks": [{"for": ["−3% of normal strain", "+3% of normal strain"], "about": "r²SCAN relaxed a member in the DFT code, with plane waves and PAW, and any other functional is a single point on that structure, scaled to its own volume but for HSE06 and TASK. The strain lies along the normal, with the plane's lattice held. Every functional's energy is at r²SCAN's constant normal stress, and counts the work done against that, which is most of the strain's effect, so their agreement on it says little. The energy of slip hasn't been checked against measurements. The effect of strain or of carriers hasn't been checked against measurements."}, {"for": ["none"], "about": "r²SCAN relaxed a member in the DFT code, with plane waves and PAW, and any other functional is a single point on that structure, scaled to its own volume but for HSE06 and TASK. The energy of slip hasn't been checked against measurements."}], "members": [{"member": "−3% of normal strain", "note": "For 15 of the structures r²SCAN's search found a state with moments on most atoms of an element, of up to 0.8 μB, and up to 2.6 meV an atom lower. The host isn't a magnet, so that was taken as the functional's error, and the state without spin is given.", "r2SCAN": 1203.0, "PBEsol": 1131.0, "RPBE": 1058.0, "LDA": 1163.0}, {"member": "none", "note": "For 15 of the structures r²SCAN's search found a state with moments on most atoms of an element, of up to 0.8 μB, and up to 2.7 meV an atom lower. The host isn't a magnet, so that was taken as the functional's error, and the state without spin is given.", "r2SCAN": 990.0, "PBEsol": 921.0, "RPBE": 843.0, "LDA": 954.0}, {"member": "+3% of normal strain", "note": "For 15 of the structures r²SCAN's search found a state with moments on most atoms of an element, of up to 0.9 μB, and up to 3.8 meV an atom lower. The host isn't a magnet, so that was taken as the functional's error, and the state without spin is given.", "r2SCAN": 801.0, "PBEsol": 736.0, "RPBE": 649.0, "LDA": 770.0}], "agreement": {"margin": 5.0, "all methods": {"on_each_member's_sign": {"agree": 3, "disagree": 0}, "on_each_pair's_order": {"agree": 3, "disagree": 0}}, "PBEsol against r2SCAN": {"on_each_member's_sign": {"agree": 3, "disagree": 0}, "on_each_pair's_order": {"agree": 3, "disagree": 0}, "mean_difference": -68.7, "mean_absolute_difference_as_percent_of_the_mean_size": 6.9, "mean_absolute_difference_in_changes_between_members_as_percent_of_their_mean_size": 1.7}, "RPBE against r2SCAN": {"on_each_member's_sign": {"agree": 3, "disagree": 0}, "on_each_pair's_order": {"agree": 3, "disagree": 0}, "mean_difference": -148.0, "mean_absolute_difference_as_percent_of_the_mean_size": 14.8, "mean_absolute_difference_in_changes_between_members_as_percent_of_their_mean_size": 1.7}, "LDA against r2SCAN": {"on_each_member's_sign": {"agree": 3, "disagree": 0}, "on_each_pair's_order": {"agree": 3, "disagree": 0}, "mean_difference": -35.7, "mean_absolute_difference_as_percent_of_the_mean_size": 3.6, "mean_absolute_difference_in_changes_between_members_as_percent_of_their_mean_size": 2.2}}}, {"quantity": "the highest energy on the path that relaxes sideways, in mJ/m²", "methods_and_checks": [{"for": ["−3% of normal strain", "+3% of normal strain"], "about": "r²SCAN relaxed a member in the DFT code, with plane waves and PAW, and any other functional is a single point on that structure, scaled to its own volume but for HSE06 and TASK. The strain lies along the normal, with the plane's lattice held. Every functional's energy is at r²SCAN's constant normal stress, and counts the work done against that, which is most of the strain's effect, so their agreement on it says little. The energy of slip hasn't been checked against measurements. The effect of strain or of carriers hasn't been checked against measurements."}, {"for": ["none"], "about": "r²SCAN relaxed a member in the DFT code, with plane waves and PAW, and any other functional is a single point on that structure, scaled to its own volume but for HSE06 and TASK. The energy of slip hasn't been checked against measurements."}], "members": [{"member": "−3% of normal strain", "note": "For 15 of the structures r²SCAN's search found a state with moments on most atoms of an element, of up to 0.8 μB, and up to 2.6 meV an atom lower. The host isn't a magnet, so that was taken as the functional's error, and the state without spin is given.", "r2SCAN": 612.0, "PBEsol": 540.0, "RPBE": 523.0, "LDA": 552.0}, {"member": "none", "note": "For 15 of the structures r²SCAN's search found a state with moments on most atoms of an element, of up to 0.8 μB, and up to 2.7 meV an atom lower. The host isn't a magnet, so that was taken as the functional's error, and the state without spin is given.", "r2SCAN": 588.0, "PBEsol": 519.0, "RPBE": 493.0, "LDA": 538.0}, {"member": "+3% of normal strain", "note": "For 15 of the structures r²SCAN's search found a state with moments on most atoms of an element, of up to 0.9 μB, and up to 3.8 meV an atom lower. The host isn't a magnet, so that was taken as the functional's error, and the state without spin is given.", "r2SCAN": 546.0, "PBEsol": 480.0, "RPBE": 443.0, "LDA": 504.0}], "agreement": {"margin": 5.0, "all methods": {"on_each_member's_sign": {"agree": 3, "disagree": 0}, "on_each_pair's_order": {"agree": 3, "disagree": 0}}, "PBEsol against r2SCAN": {"on_each_member's_sign": {"agree": 3, "disagree": 0}, "on_each_pair's_order": {"agree": 3, "disagree": 0}, "mean_difference": -69.0, "mean_absolute_difference_as_percent_of_the_mean_size": 11.9, "mean_absolute_difference_in_changes_between_members_as_percent_of_their_mean_size": 9.1}, "RPBE against r2SCAN": {"on_each_member's_sign": {"agree": 3, "disagree": 0}, "on_each_pair's_order": {"agree": 3, "disagree": 0}, "mean_difference": -95.7, "mean_absolute_difference_as_percent_of_the_mean_size": 16.4, "mean_absolute_difference_in_changes_between_members_as_percent_of_their_mean_size": 21.2}, "LDA against r2SCAN": {"on_each_member's_sign": {"agree": 3, "disagree": 0}, "on_each_pair's_order": {"agree": 3, "disagree": 0}, "mean_difference": -50.7, "mean_absolute_difference_as_percent_of_the_mean_size": 8.7, "mean_absolute_difference_in_changes_between_members_as_percent_of_their_mean_size": 27.3}}}]}